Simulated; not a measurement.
{"property": "segregation of a dopant, solute or vacancy to a planar fault", "host": "ZrN", "host_structure": "rock-salt", "fault": "coherent twin boundary through the cations on (1 1 1)", "guest": "Nb on a site of Zr", "series": ["Guests on sites of Zr at the coherent twin boundary through the cations on (1 1 1) in rock-salt ZrN"], "definition": "A segregation energy is that of the cell with the guest at a site, less that with it at the reference, 8.0 Å from the fault's middle. A negative one means that the fault binds the guest. The crystal is mirrored across the boundary.", "method": "r²SCAN, with plane waves and PAW, in a fixed periodic cell of 252 sites, in which the faults lie 19 Å apart and the guest 9.7 Å from its images. The learned potential PET-MAD, which knows no charge, relaxed 12 starts, with the guest or its neighbours pushed off each site. r²SCAN relaxed every atom, from each ideal site, keeping each start's symmetry. The plane waves faded out smoothly about a cutoff of 510 eV, with Gaussian smearing of 0.2 eV, and energies are taken to zero width. It was relaxed on 3×3×1 k-points, and its energy is on 8×8×2. The DFT code's search for lower electronic states ran on each final structure, on the coarser mesh, and included magnetic ones. PBEsol and RPBE repeated the main sites as single points on r²SCAN's structures, at 480 and 480 eV. The structures were scaled by 0.993 for PBEsol and 1.007 for RPBE, which brings the pure host to that functional's own volume. There is no spin–orbit coupling, and no vibration or temperature. Neighbours are listed out to 2.80 Å, or to 1.22 times the nearest one's distance if that is more. The guest was also pushed 0.3 Å and relaxed again, at the twin's own site along the normal and both ways in the plane, and at the farthest site along the normal.", "known_errors": "These segregation energies haven't been checked against measurements. Wider or longer cells, or denser k-meshes, moved the energies of ten substitutional solutes in nonmagnetic elemental metals by 0.005 eV (5%) on average, and at most by 0.02. Larger cells weren't tried in compounds. A search with three times the starts and no symmetry changed one of 13 cases drawn at random, none of them an interstitial, by over 0.01 eV. That was Ni in TiN, by 0.06, which can leave its site in several directions. A metal's expansion is an estimate, corrected by the finer mesh's stress and a guessed stiffness, and can differ by 0.05 Å from its relaxed structure's.", "doubts": ["Some of these results are doubtful; see the notes after them."], "segregation_energy_on_the_site_nearest_the_fault's_middle_eV": {"r2SCAN": -0.041, "PBEsol": -0.081, "RPBE": -0.049}, "agreement": "The methods agree on the sign. They span 0.04, or 70% of their mean size.", "sites": [{"height_ang": 0.0, "segregation_energy_eV": {"r2SCAN": -0.041, "PBEsol": -0.081, "RPBE": -0.049}, "r2SCAN": {"without_the_guest": {"neighbours_ang": "6 N at 2.339", "bader_charge_e": 1.74}, "neighbours_ang": "6 N at 2.311", "move_off_the_site_ang": 0.0, "bader_charge_e": 1.39, "segregation_on_the_coarser_mesh_eV": -0.055}}, {"height_ang": -2.68, "segregation_energy_eV": {"r2SCAN": 0.09, "PBEsol": 0.103, "RPBE": 0.091}, "r2SCAN": {"without_the_guest": {"neighbours_ang": "3 N at 2.266, 3 N at 2.285", "bader_charge_e": 2.06}, "neighbours_ang": "3 N at 2.251, 3 N at 2.326", "move_off_the_site_ang": 0.15, "bader_charge_e": 1.63, "segregation_on_the_coarser_mesh_eV": 0.052}}, {"height_ang": -5.34, "segregation_energy_eV": {"r2SCAN": -0.047}, "r2SCAN": {"without_the_guest": {"neighbours_ang": "3 N at 2.289, 3 N at 2.311", "bader_charge_e": 1.95}, "neighbours_ang": "3 N at 2.309, 3 N at 2.319", "move_off_the_site_ang": 0.04, "bader_charge_e": 1.53, "segregation_on_the_coarser_mesh_eV": -0.071}}, {"height_ang": -7.97, "role": "the reference", "stands_at_eV": 0.0, "r2SCAN": {"without_the_guest": {"neighbours_ang": "3 N at 2.286, 3 N at 2.297", "bader_charge_e": 1.98}, "neighbours_ang": "6 N at 2.302", "move_off_the_site_ang": 0.0, "bader_charge_e": 1.59}}], "change_in_the_fault's_energy_for_each_percent_of_those_sites_mJ_per_m2": {"about": "It's an estimate for dilute guests spread at random, with no segregation. One part sums the energies on the 3 atomic planes of Zr nearest the fault, and is uncertain by about 2.5, from the reference alone. The other is from the fault's own stress, as each per cent changes the lattice by −0.037%, taken as alike along all axes.", "r2SCAN": 0.4, "its_parts": {"from_the_sites": 2.4, "from_the_lattice": -2.0}}, "relaxation_volume_at_the_reference_from_the_cell's_pressure_r2SCAN_ang3": -2.7, "clean_fault_r2SCAN": {"energy_mJ_per_m2": 43.8, "expansion_along_the_normal_ang": 0.08, "volume_for_each_site_ang3": 12.1}, "perfect_crystal_r2SCAN": {"space_group": "Fm-3m (225)", "unstrained_cell_to_which_the_indices_refer": {"a_ang": 4.586, "b_ang": 4.586, "c_ang": 4.586, "alpha": 90.0, "beta": 90.0, "gamma": 90.0}, "bulk_modulus_at_fixed_shape_and_sites_GPa": 262}, "structures_r2SCAN": {"about": "The atoms are those nearest the guest, in Å from it, with z along the fault's normal.", "cell_ang": [[9.729, 0.0, 0.0], [-4.864, 8.425, 0.0], [0.0, 0.0, 37.212]], "at_a_height_of_0.0_ang": ["Nb 0.000 0.000 0.000", "N -1.603 -0.925 -1.384", "N -1.603 -0.925 1.384", "N 0.000 1.850 -1.384", "N 0.000 1.851 1.384", "N 1.603 -0.925 -1.384", "N 1.603 -0.925 1.384", "Zr 1.612 2.791 0.000", "Zr -1.611 -2.791 0.000", "Zr 3.223 0.001 0.000", "Zr 1.611 -2.791 0.000", "Zr -3.223 0.001 0.000", "Zr -1.612 2.791 0.000", "Zr 1.619 0.935 -2.682", "Zr 1.619 0.935 2.681", "Zr 0.000 -1.870 -2.682", "Zr 0.000 -1.870 2.681", "Zr -1.619 0.935 -2.682", "Zr -1.619 0.935 2.681", "N 0.000 0.000 -3.980", "N 0.000 0.000 3.980", "N 3.235 1.868 -1.396", "N 3.235 1.868 1.396", "N 0.000 -3.736 -1.396", "N 0.000 -3.736 1.396", "N -3.235 1.868 -1.396", "N -3.235 1.868 1.396"], "at_the_reference": ["Nb 0.000 0.000 0.000", "N 1.628 0.940 1.324", "N 0.000 -1.880 1.324", "N -1.628 0.940 1.324", "N -1.629 -0.940 -1.329", "N 0.000 1.881 -1.329", "N 1.629 -0.940 -1.329", "Zr -1.611 -0.930 2.610", "Zr 0.000 1.860 2.610", "Zr 1.611 -0.930 2.610", "Zr 1.607 2.784 0.003", "Zr -1.607 -2.784 0.003", "Zr 3.214 0.000 0.003", "Zr 1.607 -2.784 0.003", "Zr -3.214 0.000 0.003", "Zr -1.607 2.784 0.003", "Zr 1.609 0.929 -2.630", "Zr 0.000 -1.858 -2.630", "Zr -1.609 0.929 -2.630", "N 0.000 0.000 -3.955", "N 3.242 -1.872 1.313", "N 0.000 3.744 1.313", "N -3.242 -1.872 1.313", "N 3.243 1.872 -1.320", "N 0.000 -3.744 -1.320", "N -3.243 1.872 -1.320", "N 0.000 0.000 3.979"]}, "notes_on_the_results": {"doubts": ["The two farthest sites differ by 0.047 eV, or 52% of the largest energy near the fault, so the reference is that uncertain."]}, "run_times": ["r²SCAN relaxation of the perfect crystal, in the DFT code (2 atoms): 22 s on 8 vCPUs (AMD EPYC).", "a search of a boundary's structures on the learned potential PET-MAD (28 atoms): 44 s on 16 vCPUs (Intel Xeon).", "r²SCAN relaxation of a fault, with single points of it and of the perfect crystal, in the DFT code (28 atoms): 509 s on 16 vCPUs (AMD EPYC).", "a search of a guest's sites and forms on the learned potential PET-MAD (252 atoms): 89 s on 16 vCPUs (AMD EPYC).", "r²SCAN runs of the wide cell without a guest, in the DFT code, 2 runs (252 atoms): 194 to 936 s each on 16 vCPUs (AMD EPYC).", "r²SCAN relaxation and single point of a guest at one site, in the DFT code, 8 runs (252 atoms): 64 to 114 s each on one H100.", "PBEsol search for the perfect crystal's volume, in the DFT code (2 atoms): 23 s on 8 vCPUs (Intel Xeon).", "PBEsol single points on r²SCAN's structures, in the DFT code, 3 runs (252 atoms): 33 to 47 s each on one H100.", "RPBE search for the perfect crystal's volume, in the DFT code (2 atoms): 23 s on 8 vCPUs (Intel Xeon).", "RPBE single points on r²SCAN's structures, in the DFT code, 3 runs (252 atoms): 986 to 9,667 s each on 16 vCPUs (AMD EPYC, AMD EPYC 9755, Intel Xeon)."]}